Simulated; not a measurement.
{"series": "O replaced by 2 F, on bare α-Al₂O₃(1-102)", "what_changes": "the coverage", "about": "These values are gathered from the members' own records, and the series may have further members that aren't given here. A pair of members is compared in the methods that have both. The methods disagree on it if two put it in opposite orders, each by more than any stated margin, and it's otherwise too close to tell if one is within that margin. Signs are counted likewise. A percentage is null where the mean size is within the margin. Agreement between methods doesn't show that they're right.", "quantities": [{"quantity": "the mean energy of O(surface) + 2 HF(g) → 2 F(surface) + H₂O(g), in eV", "methods_and_checks": ["r²SCAN+rVV10, on the lowest structures that a search on learned potentials and DFT's relaxations found. A mean or a change counts from the starting surface. RPBE, rev-vdW-DF2 and HSE06 are single points on the r²SCAN+rVV10 structures and lattice, and of those only rev-vdW-DF2 has dispersion. The cell keeps the untreated lattice, so a modified layer can be strained. Energies have no zero-point, thermal or spin–orbit terms, and none is a barrier. These values haven't been checked against measurements."], "members": [{"member": "0.8 per nm², or 1/5 for each (1×1) cell of the unreconstructed face", "note": "The added atoms lie on the surface, and break none of its back bonds.", "r²SCAN+rVV10": -2.19, "RPBE": -1.8, "rev-vdW-DF2": -1.98, "HSE06": -1.95}, {"member": "1.6 per nm², or 2/5 for each (1×1) cell of the unreconstructed face", "note": "Back bonds broken in the cell, besides those of the atoms that were exchanged: 2. Added atoms that lie beneath a neighbour: 0. Atoms other than H, N, O, S and halogens that lie over 1.2 Å from the starting places that they best match: 1 Al (up to 1.9 Å). New bonds among the surface's own atoms: 1 Al–O. A structure with no broken back bond, and no added atom beneath a neighbour, is within 0.01 eV for each added atom, which is too near to rank.", "r²SCAN+rVV10": -2.22, "RPBE": -1.85, "rev-vdW-DF2": -2.0, "HSE06": -2.0}, {"member": "4.1 per nm², or 1 for each (1×1) cell of the unreconstructed face", "note": "Back bonds broken in the cell, besides those of the atoms that were exchanged: 7. Added atoms that lie beneath a neighbour: 1. Atoms other than H, N, O, S and halogens that lie over 1.2 Å from the starting places that they best match: 2 Al (up to 6.0 Å; 2 lifted by over 1.5 Å, and at most 1.9). New bonds among the surface's own atoms: 6 Al–O.", "r²SCAN+rVV10": -2.35, "RPBE": -1.95, "rev-vdW-DF2": -2.11, "HSE06": -2.13}, {"member": "6.6 per nm², or 8/5 for each (1×1) cell of the unreconstructed face", "note": "Back bonds broken in the cell, besides those of the atoms that were exchanged: 4. Added atoms that lie beneath a neighbour: 0. Atoms other than H, N, O, S and halogens that lie over 1.2 Å from the starting places that they best match: 3 Al (up to 5.8 Å; 2 lifted by over 1.5 Å, and at most 2.1). New bonds among the surface's own atoms: 3 Al–O.", "r²SCAN+rVV10": -2.33, "RPBE": -1.91, "rev-vdW-DF2": -2.09, "HSE06": -2.1}, {"member": "8.2 per nm², or 2 for each (1×1) cell of the unreconstructed face", "note": "Back bonds broken in the cell, besides those of the atoms that were exchanged: 3. Added atoms that lie beneath a neighbour: 1. Atoms other than H, N, O, S and halogens that lie over 1.2 Å from the starting places that they best match: 3 Al (up to 5.8 Å; 2 lifted by over 1.5 Å, and at most 2.1). New bonds among the surface's own atoms: 3 Al–O.", "r²SCAN+rVV10": -2.23, "RPBE": -1.8, "rev-vdW-DF2": -2.0, "HSE06": -1.99}], "agreement": {"margin": 0.03, "all methods": {"on_each_member's_sign": {"agree": 5, "disagree": 0}, "on_each_pair's_order": {"agree": 6, "disagree": 0, "too_close_to_tell": 4}}, "RPBE against r²SCAN+rVV10": {"on_each_member's_sign": {"agree": 5, "disagree": 0}, "on_each_pair's_order": {"agree": 6, "disagree": 0, "too_close_to_tell": 4}, "mean_difference": 0.402, "mean_absolute_difference_as_percent_of_the_mean_size": 17.8, "mean_absolute_difference_in_changes_between_members_as_percent_of_their_mean_size": 34.9}, "rev-vdW-DF2 against r²SCAN+rVV10": {"on_each_member's_sign": {"agree": 5, "disagree": 0}, "on_each_pair's_order": {"agree": 6, "disagree": 0, "too_close_to_tell": 4}, "mean_difference": 0.228, "mean_absolute_difference_as_percent_of_the_mean_size": 10.1, "mean_absolute_difference_in_changes_between_members_as_percent_of_their_mean_size": 18.6}, "HSE06 against r²SCAN+rVV10": {"on_each_member's_sign": {"agree": 5, "disagree": 0}, "on_each_pair's_order": {"agree": 7, "disagree": 0, "too_close_to_tell": 3}, "mean_difference": 0.23, "mean_absolute_difference_as_percent_of_the_mean_size": 10.2, "mean_absolute_difference_in_changes_between_members_as_percent_of_their_mean_size": 14.0}}}, {"quantity": "the rise of the vacuum level over the slab's inside, in eV", "methods_and_checks": [{"for": ["0.8 per nm², or 1/5 for each (1×1) cell of the unreconstructed face"], "about": "r²SCAN+rVV10, on the lowest structures that a search on learned potentials and DFT's relaxations found. A mean or a change counts from the starting surface. RPBE, rev-vdW-DF2 and HSE06 are single points on the r²SCAN+rVV10 structures and lattice, and of those only rev-vdW-DF2 has dispersion. The cell keeps the untreated lattice, so a modified layer can be strained. Energies have no zero-point, thermal or spin–orbit terms, and none is a barrier. These values haven't been checked against measurements."}, {"for": ["1.6 per nm², or 2/5 for each (1×1) cell of the unreconstructed face", "4.1 per nm², or 1 for each (1×1) cell of the unreconstructed face", "6.6 per nm², or 8/5 for each (1×1) cell of the unreconstructed face", "8.2 per nm², or 2 for each (1×1) cell of the unreconstructed face"], "about": "r²SCAN+rVV10, on the lowest structures that a search on learned potentials and DFT's relaxations found. A mean or a change counts from the starting surface. RPBE, rev-vdW-DF2 and HSE06 are single points on the r²SCAN+rVV10 structures and lattice, and of those only rev-vdW-DF2 has dispersion. The cell keeps the untreated lattice, so a modified layer can be strained. Energies have no zero-point, thermal or spin–orbit terms, and none is a barrier. These values haven't been checked against measurements. A rebuilt layer's shift of levels depends on the structure that its search ended in, which all the methods share. In 76 such layers a second search moved it by a mean 22% (0.24 eV) in r²SCAN+rVV10, and by up to 2 eV, with a change of sign. It moved 78 plain overlayers' shifts by a mean 4%, and seven of those by 0.05 to 0.5 eV."}], "members": [{"member": "0.8 per nm², or 1/5 for each (1×1) cell of the unreconstructed face", "r²SCAN+rVV10": 0.55, "RPBE": 0.54, "rev-vdW-DF2": 0.53, "HSE06": 0.57}, {"member": "1.6 per nm², or 2/5 for each (1×1) cell of the unreconstructed face", "r²SCAN+rVV10": 0.63, "RPBE": 0.63, "rev-vdW-DF2": 0.6, "HSE06": 0.67}, {"member": "4.1 per nm², or 1 for each (1×1) cell of the unreconstructed face", "r²SCAN+rVV10": 1.51, "RPBE": 1.49, "rev-vdW-DF2": 1.43, "HSE06": 1.6}, {"member": "6.6 per nm², or 8/5 for each (1×1) cell of the unreconstructed face", "r²SCAN+rVV10": 1.24, "RPBE": 1.23, "rev-vdW-DF2": 1.16, "HSE06": 1.37}, {"member": "8.2 per nm², or 2 for each (1×1) cell of the unreconstructed face", "r²SCAN+rVV10": 2.19, "RPBE": 2.16, "rev-vdW-DF2": 2.06, "HSE06": 2.35}], "agreement": {"margin": 0.03, "all methods": {"on_each_member's_sign": {"agree": 5, "disagree": 0}, "on_each_pair's_order": {"agree": 10, "disagree": 0}}, "RPBE against r²SCAN+rVV10": {"on_each_member's_sign": {"agree": 5, "disagree": 0}, "on_each_pair's_order": {"agree": 10, "disagree": 0}, "mean_difference": -0.014, "mean_absolute_difference_as_percent_of_the_mean_size": 1.1, "mean_absolute_difference_in_changes_between_members_as_percent_of_their_mean_size": 1.7}, "rev-vdW-DF2 against r²SCAN+rVV10": {"on_each_member's_sign": {"agree": 5, "disagree": 0}, "on_each_pair's_order": {"agree": 10, "disagree": 0}, "mean_difference": -0.068, "mean_absolute_difference_as_percent_of_the_mean_size": 5.6, "mean_absolute_difference_in_changes_between_members_as_percent_of_their_mean_size": 6.5}, "HSE06 against r²SCAN+rVV10": {"on_each_member's_sign": {"agree": 5, "disagree": 0}, "on_each_pair's_order": {"agree": 10, "disagree": 0}, "mean_difference": 0.088, "mean_absolute_difference_as_percent_of_the_mean_size": 7.2, "mean_absolute_difference_in_changes_between_members_as_percent_of_their_mean_size": 8.9}}}, {"quantity": "the energy to take off AlF₃(g), in eV", "methods_and_checks": ["r²SCAN+rVV10. Each value is one local removal from the lowest structure that a search found, with ligands from within 5 Å. What stays behind was only relaxed, so a value is an upper bound, and can jump by several eV between members with the atom that was within reach and how well its hole heals. All the methods share those structures, so their agreement doesn't make such a jump a trend in etching. None has been checked against a measurement. RPBE, rev-vdW-DF2 and HSE06 are single points on the r²SCAN+rVV10 structures and lattice, and of those only rev-vdW-DF2 has dispersion. The cell keeps the untreated lattice, so a modified layer can be strained. Energies have no zero-point, thermal or spin–orbit terms, and none is a barrier."], "members": [{"member": "1.6 per nm², or 2/5 for each (1×1) cell of the unreconstructed face", "note": "Bonds cut: 6 Al–O and 6 Al–F. It had none of its 3 ligands, and took 3 from other atoms.", "r²SCAN+rVV10": 7.13, "RPBE": 5.12, "rev-vdW-DF2": 6.42, "HSE06": 6.3}, {"member": "4.1 per nm², or 1 for each (1×1) cell of the unreconstructed face", "note": "Bonds cut: 4 Al–O and 6 Al–F. It had 1 of its 3 ligands, and took 2 from other atoms. With the rest in its lowest known form it would be 4.87 eV in r²SCAN+rVV10.", "r²SCAN+rVV10": 5.31, "RPBE": 2.8, "rev-vdW-DF2": 4.47, "HSE06": 4.22}, {"member": "6.6 per nm², or 8/5 for each (1×1) cell of the unreconstructed face", "note": "Bonds cut: 1 Al–O and 2 Al–F. It had 3 of its 3 ligands already.", "r²SCAN+rVV10": 4.28, "RPBE": 2.73, "rev-vdW-DF2": 3.72, "HSE06": 3.6}, {"member": "8.2 per nm², or 2 for each (1×1) cell of the unreconstructed face", "note": "Bonds cut: 4 Al–O and 4 Al–F. It had 2 of its 3 ligands, but by the net change it left 1 of those behind, and took 2 from other atoms.", "r²SCAN+rVV10": 4.1, "RPBE": 2.18, "rev-vdW-DF2": 3.46, "HSE06": 3.2}], "agreement": {"margin": 0.03, "all methods": {"on_each_member's_sign": {"agree": 4, "disagree": 0}, "on_each_pair's_order": {"agree": 6, "disagree": 0}}, "RPBE against r²SCAN+rVV10": {"on_each_member's_sign": {"agree": 4, "disagree": 0}, "on_each_pair's_order": {"agree": 6, "disagree": 0}, "mean_difference": -2.0, "mean_absolute_difference_as_percent_of_the_mean_size": 38.4, "mean_absolute_difference_in_changes_between_members_as_percent_of_their_mean_size": 29.3}, "rev-vdW-DF2 against r²SCAN+rVV10": {"on_each_member's_sign": {"agree": 4, "disagree": 0}, "on_each_pair's_order": {"agree": 6, "disagree": 0}, "mean_difference": -0.687, "mean_absolute_difference_as_percent_of_the_mean_size": 13.2, "mean_absolute_difference_in_changes_between_members_as_percent_of_their_mean_size": 9.0}, "HSE06 against r²SCAN+rVV10": {"on_each_member's_sign": {"agree": 4, "disagree": 0}, "on_each_pair's_order": {"agree": 6, "disagree": 0}, "mean_difference": -0.875, "mean_absolute_difference_as_percent_of_the_mean_size": 16.8, "mean_absolute_difference_in_changes_between_members_as_percent_of_their_mean_size": 12.8}}}]}